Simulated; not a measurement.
{"material": "R-3m AgScO₂(11-20) on P4₂/nmc ZrO₂(101)", "family": "junctions of semiconductors and insulators", "design": {"substrate": "ZrO2 P4_2/nmc", "film": "AgScO2", "fit": 1}, "method": "One abrupt interface between two stoichiometric slabs in vacuum, at 0 K, with the film strained to the substrate. Indices are on the axes of each space group's standard setting. Each crystal was relaxed beforehand in r²SCAN+rVV10 in VASP. The learned potential PET-MAD ranked its faces and endings, and with D3 chose the arrangement, and but for magnetic metals and some other magnets set the film's thinning and inner displacements and each slab's far face, which DFT holds as they are. r²SCAN+rVV10 in our DFT code (PAW, 480 eV, dipole correction) relaxed up to 6 Å on each side of the interface, and the same atoms of each slab alone, for up to three pairs of endings. The values are those of the pair with the highest work of separation less the cost of its two cuts, which is the potential's less what the bare slabs gain in DFT. Band edges are those of the unstrained bulk crystals in HSE06, plus any spin–orbit shift from r²SCAN in VASP, lined up by the atoms' potentials in each slab's middle, and followed to the interface along any field there.", "check_against_measurements": {"summary": "The valence offsets were compared with published measurements on 103 pairs, whatever face was measured, and the conduction offsets on 40, many of them derived from measured gaps. They were 0.91 and 0.93 eV off (root mean square). Half of the valence offsets were within 0.38 eV, but 19 missed by over 1 eV, and the worst by 3.9 eV. Sorted afterwards, those with a face that is said to be made neutral by a partly filled plane, or with a warning of a field, did no better than predicting no change, and those with a gap of over 6 eV were about 1.2 eV off. The work and the dipole are unchecked. About a fifth of the library was added after this comparison: most of its magnets, ordered alloys and semimetals, every crystal of over 24 atoms, and those with Pr, Nd or a noble gas.", "properties": {"valence offset": {"bar": "missed, with a mean error in a change of 0.92 eV, against a bar of 0.35 and 1.76 for predicting no change", "least_change_taken_as_resolved": "0.95 eV"}, "conduction offset": {"bar": "missed, with a mean error in a change of 0.70 eV, against a bar of 0.35 and 1.42 for predicting no change", "least_change_taken_as_resolved": "0.95 eV"}}}, "known_limit": "Our DFT code often warns that a k-mesh, which is shifted off Γ, lacks the crystal's symmetry. For 107 bulk crystals with that warning, the HSE06 gaps were within 0.1 eV of VASP's. Its effect on the slabs is untested.", "warnings": ["Nothing tests how far the two crystals would react in time, or whether this interface could be grown. Other faces, endings or oxygen contents can give very different values."], "caution": "Some of these results are doubtful; see the notes after them.", "substrate": {"formula": "ZrO2", "space_group": "P4_2/nmc", "lattice_lengths_A": [3.596, 3.596, 5.201], "face": "(101)", "cells_in_the_ending": 1, "outer_planes_before_relaxing": "O₂, Zr₂ at 0.9 Å, O₂ at 1.6 Å, O₂ at 3.1 Å", "on_the_relaxed_bare_face": "each element's outermost atom lies at a depth of 0.0 Å for O and 0.8 Å for Zr", "hse06_gap_eV": 5.69, "r2scan_rvv10_gap_without_spin_orbit_coupling_eV": 4.58, "spin_orbit_coupling_included": true, "bare_ionisation_energy_eV": 8.26, "bare_electron_affinity_eV": 2.57}, "film": {"formula": "AgScO2", "space_group": "R-3m", "lattice_lengths_A": [3.199, 3.199, 18.572], "face": "(11-20)", "cells_in_the_ending": 1, "outer_planes_before_relaxing": "AgScO₂, AgScO₂ at 1.6 Å", "on_the_relaxed_bare_face": "each element's outermost atom lies at a depth of 0.0 Å for O, 0.1 Å for Sc and 0.1 Å for Ag", "note": "The lattice lengths are the unstrained crystal's, and the bare levels the strained film's.", "hse06_gap_eV": 3.52, "r2scan_rvv10_gap_without_spin_orbit_coupling_eV": 2.52, "spin_orbit_coupling_included": true, "bare_ionisation_energy_eV": 5.43, "bare_electron_affinity_eV": 1.91}, "fit": "2 cells of AgScO₂(11-20) on 3 of ZrO₂(101), with [2-201] along [1-1-1], in 68.2 Å² and 222 atoms; the film is strained by +2.1% and −2.7% in the plane and +0.3% along its normal", "values": {"valence_offset_eV": 1.53, "conduction_offset_eV": -0.64, "work_of_separation_J_per_m2": 1.34, "shortest_distance_across_A": 2.0, "interface_dipole_eV": -1.3, "alignment": "straddling (type I), with the lower conduction edge in AgScO₂ and the higher valence edge in AgScO₂"}, "standard_errors": {}, "definitions": {"valence_offset_eV": "The film's valence edge less the substrate's.", "conduction_offset_eV": "The film's conduction edge less the substrate's.", "work_of_separation_J_per_m2": "The energy to part the interface into two relaxed slabs, with the film still strained.", "shortest_distance_across_A": "The shortest distance between an atom of the substrate and one of the film.", "interface_dipole_eV": "How far joining raises the film's levels against the substrate's, from where a common vacuum level puts them."}, "search": ["the learned potential PET-MAD, with D3's dispersion, relaxed 32 placings, and has a work of separation of 1.39 J/m² for this one", "ZrO₂ ends, before relaxing and in one cell of its face, in O₂, Zr₂ at 0.9 Å, O₂ at 1.6 Å, O₂ at 3.1 Å", "AgScO₂ ends, before relaxing and in one cell of its face, in AgScO₂, AgScO₂ at 1.6 Å"], "other_endings": [], "bonding": "shortest distance across 2.00 Å (Sc–O, the film's atom first); contacts within 1.17 times their covalent radii and 0.7 Å of both atoms' shortest: Sc–O 5.9 per nm² at 2.00–2.28 Å, O–Zr 5.9 per nm² at 2.07–2.30 Å, Ag–O 1.5 per nm² at 2.38 Å", "structure": {"cell_A": [[3.596, 6.323, 0.0], [-7.192, 6.323, 0.0], [0.0, 0.0, 51.84]], "symbols": "O O Zr Zr O O O O Zr Zr O O O O Zr Zr O O O O Zr Zr O O O O Zr Zr O O O O Zr Zr O O O O Zr Zr O O O O Zr Zr O O O O Zr Zr O O O O Zr Zr O O O O Zr Zr O O O O Zr Zr O O O O Zr Zr O O O O Zr Zr O O O O Zr Zr O O O O Zr Zr O O O O Zr Zr O O O O Zr Zr O O O O Zr Zr O O O O Zr Zr O O O O Zr Zr O O Ag Sc O O Ag Sc O O Ag Sc O O Ag Sc O O Ag Sc O O Ag Sc O O Ag Sc O O Ag Sc O O Ag Sc O O Ag Sc O O Ag Sc O O Ag Sc O O Ag Sc O O Ag Sc O O Ag Sc O O Ag Sc O O Ag Sc O O Ag Sc O O Ag Sc O O Ag Sc O O Ag Sc O O Ag Sc O O Ag Sc O O Ag Sc O O", "substrate_atoms": 126, "positions_from_the_learned_potential_A": [[-5.41, 5.76, 6.68], [-3.59, 8.58, 6.9], [-3.58, 10.9, 7.63], [-1.8, 7.64, 7.51], [-1.79, 10.02, 8.2], [-3.6, 6.44, 8.46], [-1.8, 7.86, 9.6], [-3.59, 10.62, 9.86], [-3.59, 6.61, 10.51], [-1.8, 9.74, 10.46], [-5.39, 5.74, 11.08], [-3.6, 8.49, 11.36], [-1.8, 9.93, 12.55], [-3.6, 6.35, 12.84], [-3.6, 8.65, 13.43], [-5.39, 5.49, 13.43], [-1.8, 7.79, 14.02], [-3.6, 10.53, 14.32], [-5.39, 5.66, 15.5], [-3.6, 8.39, 15.8], [-3.6, 10.7, 16.39], [-1.8, 7.53, 16.39], [-1.8, 9.84, 16.98], [-3.6, 12.57, 17.28], [-1.8, 7.7, 18.46], [-3.6, 10.44, 18.76], [-3.6, 6.42, 19.35], [-1.8, 9.58, 19.35], [-5.39, 5.56, 19.94], [-3.6, 8.3, 20.24], [-1.78, 9.73, 21.42], [-3.54, 12.43, 21.78], [-3.64, 8.44, 22.24], [-5.4, 5.21, 22.34], [-1.95, 7.5, 22.7], [-3.44, 10.19, 23.32], [-5.26, 5.58, 24.51], [-3.59, 7.58, 25.94], [-3.42, 10.61, 25.34], [-1.46, 7.48, 25.72], [-1.66, 9.44, 25.24], [3.49, 6.22, 25.9], [1.78, 5.76, 6.68], [0.0, 2.26, 6.9], [0.02, 4.58, 7.63], [-5.4, 7.64, 7.51], [1.8, 3.7, 8.2], [-0.01, 0.11, 8.46], [-5.4, 7.86, 9.6], [0.0, 4.3, 9.86], [0.0, 0.29, 10.51], [1.8, 3.41, 10.46], [1.8, 5.74, 11.08], [-0.0, 2.17, 11.36], [1.8, 3.61, 12.55], [0.0, 0.02, 12.84], [0.0, 2.33, 13.43], [1.8, 5.49, 13.43], [-5.39, 7.79, 14.02], [0.0, 4.21, 14.32], [1.8, 5.66, 15.5], [0.0, 2.07, 15.8], [0.0, 4.37, 16.39], [-5.39, 7.53, 16.39], [1.8, 3.52, 16.98], [0.0, 6.25, 17.28], [-5.39, 7.7, 18.46], [0.0, 4.11, 18.76], [-0.0, 0.09, 19.35], [1.8, 3.26, 19.35], [1.8, 5.56, 19.94], [-0.0, 1.97, 20.24], [1.8, 3.43, 21.43], [0.01, 6.17, 21.67], [-0.0, 2.29, 22.32], [1.76, 5.33, 22.25], [-5.38, 7.84, 23.21], [-0.1, 4.14, 23.21], [1.8, 5.29, 24.29], [-0.12, 2.22, 24.8], [0.15, 4.33, 25.35], [-5.66, 7.48, 25.41], [-5.2, 9.68, 25.92], [0.38, 6.17, 26.25], [-1.82, 5.76, 6.68], [0.0, 8.58, 6.9], [-3.58, 4.58, 7.63], [1.79, 7.64, 7.51], [-1.79, 3.7, 8.2], [-0.01, 6.44, 8.46], [1.79, 7.86, 9.6], [-3.59, 4.3, 9.86], [0.0, 6.61, 10.51], [-1.8, 3.41, 10.46], [-1.8, 5.74, 11.08], [-0.0, 8.49, 11.36], [-1.8, 3.61, 12.55], [0.0, 6.35, 12.84], [0.0, 8.65, 13.43], [-1.8, 5.49, 13.43], [1.8, 7.79, 14.02], [-3.6, 4.21, 14.32], [-1.8, 5.66, 15.5], [0.0, 8.39, 15.8], [-3.6, 4.37, 16.39], [1.8, 7.53, 16.39], [-1.8, 3.52, 16.98], [-3.6, 6.25, 17.28], [1.8, 7.7, 18.46], [-3.6, 4.11, 18.76], [0.0, 6.42, 19.35], [-1.8, 3.26, 19.35], [-1.8, 5.56, 19.94], [0.0, 8.3, 20.24], [-1.71, 3.46, 21.4], [-3.71, 6.15, 21.74], [-0.09, 8.42, 22.33], [-1.81, 5.33, 22.42], [1.9, 7.59, 22.87], [-3.48, 4.0, 23.15], [-1.8, 5.45, 24.69], [-0.11, 7.5, 24.19], [-3.6, 4.45, 25.26], [1.78, 7.28, 25.03], [-2.53, 2.75, 25.78], [-3.37, 4.88, 27.13], [-3.46, 5.71, 45.03], [0.13, 2.55, 45.06], [1.8, 3.64, 45.16], [-3.33, 7.78, 45.16], [-6.16, 5.71, 43.53], [-4.36, 8.87, 43.73], [-2.56, 9.93, 43.63], [-6.17, 7.82, 43.63], [-3.47, 5.71, 41.99], [0.13, 2.55, 41.99], [1.94, 3.59, 42.02], [-3.47, 7.82, 42.02], [-6.16, 5.71, 40.44], [-4.36, 8.87, 40.44], [-2.56, 9.93, 40.44], [-6.17, 7.81, 40.44], [-3.47, 5.71, 38.83], [0.13, 2.54, 38.83], [1.94, 3.61, 38.83], [-3.47, 7.81, 38.83], [-6.16, 5.71, 37.23], [-4.36, 8.87, 37.23], [-2.56, 9.93, 37.23], [-6.17, 7.81, 37.23], [-3.47, 5.71, 35.63], [0.13, 2.54, 35.62], [1.94, 3.61, 35.62], [-3.47, 7.81, 35.62], [-6.16, 5.71, 34.02], [-4.36, 8.87, 34.02], [-2.56, 9.93, 34.02], [-6.17, 7.81, 34.02], [-3.47, 5.71, 32.46], [0.13, 2.57, 32.4], [1.93, 3.62, 32.45], [-3.49, 7.83, 32.42], [-6.17, 5.78, 30.98], [-4.38, 8.94, 30.85], [-2.58, 10.01, 30.88], [-6.18, 7.87, 30.78], [-3.45, 5.81, 29.47], [0.16, 2.61, 29.07], [1.96, 3.65, 29.22], [-3.4, 7.91, 29.3], [-0.75, 5.87, 28.3], [-4.29, 8.81, 27.73], [-2.83, 10.13, 27.52], [-6.02, 7.81, 27.56], [1.93, 5.71, 45.03], [-1.67, 8.88, 45.06], [-3.59, 3.64, 45.16], [-1.54, 1.46, 45.16], [-0.77, 5.71, 43.53], [-2.57, 2.55, 43.73], [-0.76, 3.61, 43.63], [-0.78, 7.82, 43.63], [1.93, 5.71, 41.99], [-1.67, 8.87, 41.99], [-3.46, 3.59, 42.02], [-1.68, 1.5, 42.02], [-0.77, 5.71, 40.44], [-2.57, 2.54, 40.44], [-0.76, 3.61, 40.44], [-0.78, 7.81, 40.44], [1.93, 5.71, 38.83], [-1.67, 8.87, 38.83], [-3.45, 3.61, 38.83], [-1.68, 1.48, 38.83], [-0.77, 5.71, 37.23], [-2.57, 2.54, 37.23], [-0.76, 3.61, 37.23], [-0.78, 7.81, 37.23], [1.93, 5.71, 35.63], [-1.67, 8.87, 35.62], [-3.45, 3.61, 35.62], [-1.68, 1.48, 35.62], [-0.77, 5.71, 34.02], [-2.57, 2.54, 34.02], [-0.76, 3.61, 34.02], [-0.78, 7.81, 34.02], [1.93, 5.71, 32.47], [-1.66, 8.88, 32.42], [-3.44, 3.59, 32.45], [-1.66, 1.48, 32.43], [-0.79, 5.72, 31.02], [-2.55, 2.48, 30.83], [-0.75, 3.61, 30.8], [-0.81, 7.83, 30.8], [1.98, 5.8, 29.21], [-1.68, 9.06, 29.2], [-3.5, 3.7, 29.5], [-1.69, 1.64, 29.09], [-6.05, 5.77, 28.19], [-2.56, 3.08, 27.75], [-0.6, 3.76, 27.47], [-0.86, 8.07, 27.62]], "relaxed_positions_A": [[-5.41, 5.76, 6.68], [-3.59, 8.58, 6.9], [-3.58, 10.9, 7.63], [-1.8, 7.64, 7.51], [-1.79, 10.02, 8.2], [-3.6, 6.44, 8.46], [-1.8, 7.86, 9.6], [-3.59, 10.62, 9.86], [-3.59, 6.61, 10.51], [-1.8, 9.74, 10.46], [-5.39, 5.74, 11.08], [-3.6, 8.49, 11.36], [-1.8, 9.93, 12.55], [-3.6, 6.35, 12.84], [-3.6, 8.65, 13.43], [-5.39, 5.49, 13.43], [-1.8, 7.79, 14.02], [-3.6, 10.53, 14.32], [-5.39, 5.66, 15.5], [-3.6, 8.39, 15.8], [-3.6, 10.7, 16.39], [-1.8, 7.53, 16.39], [-1.8, 9.84, 16.98], [-3.6, 12.57, 17.28], [-1.8, 7.7, 18.46], [-3.6, 10.44, 18.76], [-3.6, 6.42, 19.35], [-1.8, 9.58, 19.35], [-5.39, 5.56, 19.94], [-3.6, 8.3, 20.24], [-1.78, 9.73, 21.43], [-3.53, 12.43, 21.78], [-3.64, 8.44, 22.25], [-5.39, 5.22, 22.35], [-1.95, 7.51, 22.73], [-3.46, 10.2, 23.33], [-5.26, 5.59, 24.51], [-3.59, 7.57, 25.96], [-3.41, 10.62, 25.35], [-1.47, 7.48, 25.72], [-1.67, 9.45, 25.24], [3.49, 6.24, 25.91], [1.78, 5.76, 6.68], [0.0, 2.26, 6.9], [0.02, 4.58, 7.63], [-5.4, 7.64, 7.51], [1.8, 3.7, 8.2], [-0.01, 0.11, 8.46], [-5.4, 7.86, 9.6], [0.0, 4.3, 9.86], [0.0, 0.29, 10.51], [1.8, 3.41, 10.46], [1.8, 5.74, 11.08], [-0.0, 2.17, 11.36], [1.8, 3.61, 12.55], [0.0, 0.02, 12.84], [0.0, 2.33, 13.43], [1.8, 5.49, 13.43], [-5.39, 7.79, 14.02], [0.0, 4.21, 14.32], [1.8, 5.66, 15.5], [0.0, 2.07, 15.8], [0.0, 4.37, 16.39], [-5.39, 7.53, 16.39], [1.8, 3.52, 16.98], [0.0, 6.25, 17.28], [-5.39, 7.7, 18.46], [0.0, 4.11, 18.76], [0.0, 0.09, 19.35], [1.8, 3.26, 19.35], [1.8, 5.56, 19.94], [0.0, 1.97, 20.24], [1.79, 3.43, 21.43], [0.0, 6.17, 21.67], [0.0, 2.3, 22.32], [1.76, 5.34, 22.26], [-5.38, 7.83, 23.21], [-0.1, 4.15, 23.21], [1.8, 5.3, 24.3], [-0.13, 2.22, 24.79], [0.16, 4.34, 25.36], [-5.67, 7.49, 25.41], [-5.2, 9.67, 25.9], [0.39, 6.18, 26.25], [-1.82, 5.76, 6.68], [0.0, 8.58, 6.9], [-3.58, 4.58, 7.63], [1.79, 7.64, 7.51], [-1.79, 3.7, 8.2], [-0.01, 6.44, 8.46], [1.79, 7.86, 9.6], [-3.59, 4.3, 9.86], [0.0, 6.61, 10.51], [-1.8, 3.41, 10.46], [-1.8, 5.74, 11.08], [-0.0, 8.49, 11.36], [-1.8, 3.61, 12.55], [0.0, 6.35, 12.84], [0.0, 8.65, 13.43], [-1.8, 5.49, 13.43], [1.8, 7.79, 14.02], [-3.6, 4.21, 14.32], [-1.8, 5.66, 15.5], [0.0, 8.39, 15.8], [-3.6, 4.37, 16.39], [1.8, 7.53, 16.39], [-1.8, 3.52, 16.98], [-3.6, 6.25, 17.28], [1.8, 7.7, 18.46], [-3.6, 4.11, 18.76], [0.0, 6.42, 19.35], [-1.8, 3.26, 19.35], [-1.8, 5.56, 19.94], [0.0, 8.3, 20.24], [-1.71, 3.46, 21.4], [-3.71, 6.15, 21.74], [-0.09, 8.42, 22.33], [-1.81, 5.33, 22.42], [1.91, 7.58, 22.87], [-3.49, 4.0, 23.16], [-1.8, 5.46, 24.69], [-0.1, 7.53, 24.2], [-3.6, 4.46, 25.27], [1.78, 7.29, 25.03], [-2.53, 2.76, 25.79], [-3.39, 4.87, 27.14], [-3.46, 5.73, 45.04], [0.13, 2.57, 45.08], [1.8, 3.66, 45.17], [-3.33, 7.8, 45.17], [-6.16, 5.72, 43.54], [-4.36, 8.88, 43.74], [-2.55, 9.94, 43.64], [-6.17, 7.83, 43.64], [-3.46, 5.72, 42.0], [0.13, 2.56, 42.0], [1.94, 3.61, 42.03], [-3.47, 7.84, 42.03], [-6.16, 5.72, 40.45], [-4.36, 8.88, 40.45], [-2.55, 9.94, 40.45], [-6.17, 7.82, 40.45], [-3.46, 5.72, 38.85], [0.13, 2.56, 38.84], [1.94, 3.62, 38.84], [-3.47, 7.82, 38.84], [-6.16, 5.72, 37.24], [-4.36, 8.88, 37.24], [-2.55, 9.94, 37.24], [-6.17, 7.82, 37.24], [-3.46, 5.72, 35.64], [0.13, 2.56, 35.64], [1.94, 3.62, 35.64], [-3.47, 7.82, 35.64], [-6.16, 5.72, 34.03], [-4.36, 8.88, 34.03], [-2.55, 9.94, 34.03], [-6.17, 7.82, 34.03], [-3.47, 5.72, 32.47], [0.13, 2.58, 32.41], [1.93, 3.64, 32.46], [-3.48, 7.84, 32.43], [-6.17, 5.79, 30.98], [-4.38, 8.95, 30.86], [-2.58, 10.02, 30.89], [-6.17, 7.87, 30.78], [-3.42, 5.82, 29.48], [0.17, 2.63, 29.08], [1.96, 3.66, 29.23], [-3.4, 7.91, 29.31], [-0.75, 5.88, 28.32], [-4.29, 8.81, 27.74], [-2.85, 10.14, 27.51], [-6.02, 7.81, 27.58], [1.94, 5.73, 45.04], [-1.66, 8.89, 45.08], [-3.59, 3.66, 45.17], [-1.53, 1.47, 45.17], [-0.77, 5.72, 43.54], [-2.56, 2.56, 43.74], [-0.76, 3.62, 43.64], [-0.77, 7.83, 43.64], [1.93, 5.72, 42.0], [-1.66, 8.88, 42.0], [-3.45, 3.61, 42.03], [-1.67, 1.51, 42.03], [-0.77, 5.72, 40.45], [-2.56, 2.56, 40.45], [-0.76, 3.62, 40.45], [-0.78, 7.82, 40.45], [1.93, 5.72, 38.85], [-1.66, 8.88, 38.84], [-3.45, 3.62, 38.84], [-1.67, 1.5, 38.84], [-0.77, 5.72, 37.24], [-2.56, 2.56, 37.24], [-0.76, 3.62, 37.24], [-0.78, 7.82, 37.24], [1.93, 5.72, 35.64], [-1.66, 8.88, 35.64], [-3.45, 3.62, 35.64], [-1.67, 1.5, 35.64], [-0.77, 5.72, 34.03], [-2.56, 2.56, 34.03], [-0.76, 3.62, 34.03], [-0.78, 7.82, 34.03], [1.93, 5.72, 32.46], [-1.66, 8.89, 32.43], [-3.44, 3.6, 32.46], [-1.65, 1.49, 32.45], [-0.78, 5.73, 31.03], [-2.55, 2.5, 30.84], [-0.74, 3.63, 30.81], [-0.8, 7.84, 30.81], [1.99, 5.81, 29.21], [-1.68, 9.07, 29.21], [-3.5, 3.71, 29.51], [-1.68, 1.65, 29.1], [-5.99, 5.77, 28.19], [-2.56, 3.08, 27.76], [-0.59, 3.77, 27.46], [-0.87, 8.07, 27.62]], "largest_force_eV_per_A": 0.011}, "notes_on_the_results": {"warnings": ["The joined cell has rearranged, moving an atom of O in ZrO₂ by 1.6 Å, and another search could end elsewhere.", "The crystals have begun to react or mix, and the values include that. These atoms have lost at least half of their shortest bonds to their own crystal, and are bonded to the other: 2 O of ZrO₂ (from Zr to Sc)."]}, "run_times": ["structure search with the learned potential PET-MAD and D3 (222 atoms): 728 s on 16 vCPUs (AMD EPYC).", "r²SCAN+rVV10 potentials and edges of a bulk crystal in our DFT code, 2 runs (4 to 6 atoms): 4 to 5 s each on 16 vCPUs (AMD EPYC).", "HSE06 band edges of a bulk crystal in our DFT code, 2 runs (4 to 6 atoms): 6 to 9 s each on 16 vCPUs (AMD EPYC).", "r²SCAN+rVV10 relaxation of a slab in our DFT code, 3 runs (96 to 222 atoms): 52 to 580 s each on 16 vCPUs (AMD EPYC).", "r²SCAN+rVV10 single point of a slab in our DFT code, 3 runs (96 to 222 atoms): 33 to 329 s each on 16 vCPUs (AMD EPYC)."]}